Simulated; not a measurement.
{"reaction": "Ga(CH3)3 + SiH2Cl2 → Ga(CH3)2Cl + SiH2ClCH3", "what": "Exchange of ligands in the gas: CH3 on Ga changes places with Cl on the Si of SiH2Cl2.", "about": "One reaction of two uncharged molecules in the gas. The first is a precursor for atomic layer or chemical vapour deposition, a fragment of one or the product of its earlier exchanges, and the other a co-reactant, etchant, by-product or radical that it may meet. Such reactions run where doses overlap, and are only analogues of those on a surface. The reaction was listed by rule, so the same pair may react faster in another way, and its molecules may never have been made. Each is taken as a monomer, though some, such as BH3 and many of Al's, dimerise. Formulas show which atoms are joined, and no multiple bonds.", "method": {"program": "PySCF 2.15.1, in Gaussian basis sets with density fitting. Elements beyond Kr have scalar-relativistic core potentials, and lighter ones no relativity.", "search": "The learned potential OrbMol-v2 searched each molecule's shapes, conformers and spins. It sought the path from random guesses with the bonds half made, and by drawing the free molecules together, and followed each saddle down on both sides. Isomers of one complex are taken to interconvert freely.", "structures": "The lowest few forms of each molecule and the lowest path's saddles were relaxed in ωB97X-D3(BJ), in def2-TZVP with def2-SVP on C and H. So were that path's intermediates, and the reactants' complex and the deepest one where the potential binds them by over 34 kJ/mol, in one whole spin. That functional also gave the harmonic vibrations (by finite differences), the dipoles, the Mayer bond orders and the Hirshfeld charges, whose free atoms are spherical, spin-restricted Hartree–Fock ones.", "energies": "Single points on those structures in def2-TZVPD, with no counterpoise correction. ωB97M-V is the main method, and each molecule has the spin that is lowest in it. Open shells are unrestricted, and so is a singlet saddle, pair's complex or molecule with a partly filled d shell, where ωB97X-D3(BJ) finds that lower. Those states were tested for stability only in that functional, from which the others start. The d⁰ molecules of Cr, Ru and Os were tested too, unless a doubt says otherwise, but are taken as open shells only where all four functionals prefer that by 8 kJ/mol or more, since exact exchange favours it. Other singlet molecules are restricted and untested. r²SCAN has no exact exchange, and usually puts barriers too low. Spin–orbit coupling is left out, but for the levels of free O, OH and halogen atoms, which are from separate first-order PBE0 runs in our DFT code.", "CCSD(T)": "On restricted Hartree–Fock orbitals with a frozen core, in def2-TZVPP, plus MP2's change on going to def2-QZVPP. It isn't extrapolated to a complete basis. Transition metals' outer s and p shells, and the d shells of Ga to Br and In to I, are correlated in these valence bases with no counterpoise correction, which overbinds their saddles and complexes (by up to 26 kJ/mol, or 39%, in a few tests in MP2).", "thermal_terms": "Ideal gases at 1 bar, of rigid rotors with unscaled harmonic vibrations, each in one conformer. The entropy of modes under about 100 cm⁻¹ is damped by Grimme's formula. All the methods share these terms.", "rates": "Transition-state theory from the free reactants over each saddle, with Eckart's tunnelling. That is in series with their meeting, as hard spheres 5 Å across, and with the products' parting, by detailed balance with such a meeting (or for a single product, with its falling apart at kT/h). They're forward rates, in the limit of high pressure, with any complex in a steady state. An error of 10 kJ/mol changes one eightfold at 300 °C. The shared entropies' error can be tenfold too, and isn't in the spread."}, "known_errors": ["Against measurements on small molecules, ωB97M-V missed three of our five marks. Its reaction enthalpies are off by 7 kJ/mol on average (8%) in 27 cases with no transition metal, which passed, and by 20 (24%) in 14 with one, which missed. Its 16 rates of abstraction are off threefold on average, which passed. Its 12 other rates are off twentyfold, and their changes between like cases by 106%, which missed. The worst are its only two of transition metals: Ti(NMe2)4 with NH3 is ten million times too slow, for no known reason, and Fe(CO)4 with H2, which changes spin, 20,000 times too fast. Its 20 activation energies are off by 7 kJ/mol (42%), which missed. In that order CCSD(T), which lacks that Ti case, is off by 6%, 16%, elevenfold, eightfold and 21%. Four more cases have no calculated rate. Nearly all the rates are of silanes and germanes, and none is of Mo, W, Ru, Rh or Ir, nor of an exchange between centres, a silylation, an addition to an oxo or a transfer of O.", "In 47 random cases with a rate, most of them small, a separate search from other random starts gave one over ten times higher in 1 (2%), by 300,000 times, and over ten times lower in 2.", "DFT refines only the potential's lowest saddle for a stage, unless that fails. "], "molecules": {"Ga(CH3)3": {"spin": "singlet", "reacting_bonds": ["Ga–C 1.97 Å, order 1.03"], "charges_e": ["Ga +0.52"], "dipole_D": 0.0, "symmetry_number": 6}, "SiH2Cl2": {"spin": "singlet", "reacting_bonds": ["Si–Cl 2.04 Å, order 1.18"], "charges_e": ["Si +0.35"], "dipole_D": 1.23, "symmetry_number": 2}, "Ga(CH3)2Cl": {"spin": "singlet", "reacting_bonds": ["Ga–Cl 2.17 Å, order 1.04"], "charges_e": ["Ga +0.53"], "dipole_D": 2.94, "symmetry_number": 2}, "SiH2ClCH3": {"spin": "singlet", "reacting_bonds": ["Si–C 1.86 Å, order 1.13"], "charges_e": ["Si +0.35"], "dipole_D": 1.95, "symmetry_number": 1}}, "reaction_enthalpy_at_298_K_kJ_mol": {"ωB97M-V": -64.0, "PW6B95-D3(BJ)": -65.9, "PBE0-D3(BJ)": -66.2, "r²SCAN-D4": -66.6, "CCSD(T)": -61.1, "range": "5.5 kJ/mol, 8% of their mean size", "signs": "agree"}, "of_which_zero_point_kJ_mol": 3.4, "reaction_entropy_at_298_K_J_mol_K": 4.4, "ωB97M-V_reaction_free_energy_at_1_bar_kJ_mol": {"100 °C": -65.9, "200 °C": -66.8, "300 °C": -67.6, "400 °C": -68.6}, "paths": [{"whole_spin": "singlet", "tries": 128, "path": "The lowest found. A lower one may exist.", "stages": [{"saddle_between": "the reactants' complex and the products' complex, by descents in DFT", "imaginary_mode_cm-1": "161i", "enthalpy_over_the_free_reactants_at_298_K_kJ_mol": {"ωB97M-V": 90.1, "PW6B95-D3(BJ)": 83.7, "PBE0-D3(BJ)": 81.6, "r²SCAN-D4": 82.4, "CCSD(T)": 97.5, "range": "15.9 kJ/mol, 18% of their mean size", "signs": "agree"}, "of_which_zero_point_kJ_mol": 8.3, "entropy_at_298_K_J_mol_K": -184.9, "parting": ["Ga–C 2.24 Å, order 0.39", "Si–Cl 2.31 Å, order 0.68"], "forming": ["Ga–Cl 2.33 Å, order 0.54", "Si–C 2.11 Å, order 0.75"], "other_bonds_between_the_two": ["Ga–Si 2.84 Å, order 0.12"], "charge_on_the_first_reactants_atoms_e": 0.17, "structure_Å": "Ga 0.00 0.00 0.00; C 0.50 -1.89 -0.04; H 0.68 -2.29 0.97; H 1.42 -2.04 -0.64; H -0.30 -2.47 -0.51; C -0.92 1.17 -1.26; H -1.94 0.79 -1.45; H -1.01 2.19 -0.85; H -0.39 1.22 -2.22; C 1.72 1.29 0.64; H 1.94 0.96 -0.40; H 1.22 2.27 0.60; H 2.74 1.45 1.01; Cl 0.99 -1.12 4.04; Si 1.46 0.21 2.43; H 2.53 -0.70 1.94; H 1.82 1.41 3.20; Cl -0.82 0.43 2.14"}], "lowest_complexes_found": [{"what": "the products' complex", "enthalpy_over_the_free_reactants_at_298_K_kJ_mol": {"ωB97M-V": -95.6, "PW6B95-D3(BJ)": -95.5, "PBE0-D3(BJ)": -96.9, "r²SCAN-D4": -97.1, "range": "1.6 kJ/mol, 2% of their mean size", "signs": "agree"}, "entropy_at_298_K_J_mol_K": -153.7, "parting": ["Ga–C 4.07 Å, order 0.00", "Si–Cl 3.54 Å, order 0.03"], "forming": ["Ga–Cl 2.20 Å, order 0.93", "Si–C 1.85 Å, order 1.15"], "other_bonds_between_the_two": ["Ga–Cl 2.68 Å, order 0.22"], "charge_on_the_first_reactants_atoms_e": 0.09}]}], "rates": {"°C": [100, 200, 300, 400], "log10_rate_constant_cm3_per_molecule_and_s": {"ωB97M-V": [-28.6, -25.7, -23.8, -22.4], "PW6B95-D3(BJ)": [-27.7, -25.0, -23.2, -21.9], "PBE0-D3(BJ)": [-27.4, -24.8, -23.0, -21.8], "r²SCAN-D4": [-27.6, -24.9, -23.1, -21.8], "CCSD(T)": [-29.7, -26.6, -24.5, -23.0], "range": [2.3, 1.8, 1.5, 1.2]}, "ωB97M-V_log10_chance_per_collision": [-19.1, -16.3, -14.4, -13.0], "ωB97M-V_limited_at_300_°C_by": "a saddle", "ωB97M-V_tunnelling_factor_at_the_highest_saddle": [1.0, 1.0, 1.0, 1.0]}, "run_times": ["search over shapes, conformers and spins, with the learned potential OrbMol-v2, 4 runs (5 to 13 atoms): 13 to 24 s each on 4 vCPUs (AMD EPYC, Intel Xeon).", "ωB97X-D3(BJ) relaxations and vibrations, and single points in four functionals, in PySCF, 4 runs (5 to 13 atoms): 65 to 341 s each on 4 vCPUs (AMD EPYC, Intel Xeon).", "search for a reaction's path, with the learned potential OrbMol-v2, 2 runs (18 atoms): 282 to 727 s each on 16 vCPUs (AMD EPYC, Intel Xeon).", "ωB97X-D3(BJ) saddle search and vibrations, and single points in four functionals, in PySCF (18 atoms): 2,491 s on 8 vCPUs (AMD EPYC).", "ωB97X-D3(BJ) relaxation of a complex, its vibrations, and single points in four functionals, in PySCF (18 atoms): 1,426 s on 8 vCPUs (AMD EPYC).", "CCSD(T) in a triple-zeta basis, and MP2 in that and a quadruple-zeta one, in PySCF (18 atoms): 2,293 s on 32 vCPUs (AMD EPYC).", "CCSD(T) in a triple-zeta basis, and MP2 in that and a quadruple-zeta one, in PySCF, 2 runs (10 to 13 atoms): 296 to 567 s each on 8 vCPUs (AMD EPYC, Intel Xeon).", "CCSD(T) in a triple-zeta basis, and MP2 in that and a quadruple-zeta one, in PySCF, 2 runs (5 to 8 atoms): 63 to 145 s each on 4 vCPUs (AMD EPYC)."]}